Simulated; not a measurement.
{"material": "R-3m PdCoO₂(0001) on I4₁/amd TiO₂(101)", "family": "metals on semiconductors and insulators", "design": {"substrate": "TiO2 I4_1/amd", "film": "PdCoO2", "fit": 1}, "method": "One abrupt interface between two stoichiometric slabs in vacuum, at 0 K, with the film strained to the substrate. Indices are on the axes of each space group's standard setting. Each crystal was relaxed beforehand in r²SCAN+rVV10 in VASP. The learned potential PET-MAD ranked its faces and endings, and with D3 chose the arrangement, and but for magnetic metals and some other magnets set the film's thinning and inner displacements and each slab's far face, which DFT holds as they are. r²SCAN+rVV10 in our DFT code (PAW, 480 eV, dipole correction) relaxed up to 6 Å on each side of the interface, and the same atoms of each slab alone, for up to three pairs of endings. The values are those of the pair with the highest work of separation less the cost of its two cuts, which is the potential's less what the bare slabs gain in DFT. Band edges are those of the unstrained bulk crystals in HSE06, plus any spin–orbit shift from r²SCAN in VASP, lined up by the atoms' potentials in each slab's middle, and followed to the interface along any field there.", "check_against_measurements": {"summary": "The barriers were compared with published measurements on 249 pairs, whatever face was measured and with a pair's two barriers related by its measured gap, and were 0.45 eV off for electrons and 0.53 for holes (root mean square), with the largest misses on wide gaps. Their differences between two substrates under one metal beat predicting none, though for electrons only narrowly without the gaps of over 5 eV, but those between two metals on one substrate didn't: they were 0.44 eV off against 0.38, though 70% of those measured at 0.2 eV or more had the right sign. The works were compared with those of 62 pairs, mostly from liquid drops on ceramics or glass and then raised by 28% (the median by which the solid metals' calculated surface energies exceed their liquids' measured surface tensions), and were 0.76 J/m² too high on average, most of all on nitrides, SiC and diamond, and their differences were worse than predicting none (1.04 against 0.54 J/m²). The dipole is unchecked. Where two metals' barriers were calculated to differ by 0.65 eV or more, the measured difference was typically a third of that, so a ranking of metals is the calculation's, and may not hold in real contacts. The 25 electron barriers that were calculated at 0.6 eV or less, with 1.5 eV or more for holes, were 0.5 eV too low on average. About a fifth of the library was added after this comparison: most of its magnets, ordered alloys and semimetals, every crystal of over 24 atoms, and those with Pr, Nd or a noble gas. Eleven electron barriers with those metals, seven of them Cr's, were then 0.77 eV off, or 0.43 without Cr on BN, which was 2.2 eV too low. Three more were stopped unfinished.", "properties": {"electron barrier": {"bar": "missed, with an error in a change of substrate of 0.63 eV, against a bar of 0.40 and 1.31 for predicting no change", "least_change_taken_as_resolved": "0.65 eV"}, "hole barrier": {"bar": "missed, with an error in a change of substrate of 0.80 eV, against a bar of 0.40 and 1.71 for predicting no change", "least_change_taken_as_resolved": "0.8 eV"}}, "failed": {"a barrier's change between two metals on one substrate": "an error of 0.44 eV, against a bar of 0.40 and 0.38 for predicting no change", "work of separation": "an error in a change of 1.04 J/m², against a bar of 0.45 and 0.54 for predicting no change"}}, "known_limit": "Against measurements of liquid metals on crystals with a gap, this method's works of separation did worse than predicting no change. They are those of ideal, clean faces, and can be many times the measured ones, above all on diamond, SiC and nitrides. Our DFT code often warns that a k-mesh, which is shifted off Γ, lacks the crystal's symmetry. For 107 bulk crystals with that warning, the HSE06 gaps were within 0.1 eV of VASP's. Its effect on the slabs is untested.", "warnings": ["Nothing tests how far the two crystals would react in time, or whether this interface could be grown. Other faces, endings or oxygen contents can give very different values."], "caution": "Some of these results are doubtful; see the notes after them.", "substrate": {"formula": "TiO2", "space_group": "I4_1/amd", "lattice_lengths_A": [3.785, 3.785, 9.516], "face": "(101)", "cells_in_the_ending": 1, "outer_planes_before_relaxing": "O, TiO at 0.8 Å, TiO at 1.5 Å, O at 2.3 Å", "on_the_relaxed_bare_face": "each element's outermost atom lies at a depth of 0.0 Å for O and 0.8 Å for Ti", "hse06_gap_eV": 3.59, "r2scan_rvv10_gap_without_spin_orbit_coupling_eV": 2.48, "spin_orbit_coupling_included": false, "bare_ionisation_energy_eV": 8.53, "bare_electron_affinity_eV": 4.94}, "film": {"formula": "PdCoO2", "space_group": "R-3m", "lattice_lengths_A": [2.817, 2.817, 17.74], "face": "(0001)", "cells_in_the_ending": 1, "outer_planes_before_relaxing": "Pd, O at 2.0 Å, Co at 3.0 Å", "on_the_relaxed_bare_face": "each element's outermost atom lies at a depth of 0.0 Å for Pd, 2.0 Å for O and 2.9 Å for Co", "note": "The lattice lengths are the unstrained crystal's, and the bare levels the strained film's.", "bare_work_function_eV": 4.34}, "fit": "8 cells of PdCoO₂(0001) on 3 of TiO₂(101), with [5-4-10] along [1-3-1], in 58.2 Å² and 172 atoms; the film is strained by +5.0% and +0.8% in the plane and −0.9% along its normal", "values": {"electron_barrier_eV": 0.2, "hole_barrier_eV": 3.39, "work_of_separation_J_per_m2": 2.07, "shortest_distance_across_A": 1.96, "interface_dipole_eV": -0.8}, "standard_errors": {"electron_barrier_eV": 0.2, "hole_barrier_eV": 0.2, "interface_dipole_eV": 0.2}, "definitions": {"electron_barrier_eV": "The substrate's conduction edge less the Fermi level.", "hole_barrier_eV": "The Fermi level less the substrate's valence edge.", "work_of_separation_J_per_m2": "The energy to part the interface into two relaxed slabs, with the film still strained.", "shortest_distance_across_A": "The shortest distance between an atom of the substrate and one of the film.", "interface_dipole_eV": "How far joining raises the film's levels against the substrate's, from where a common vacuum level puts them.", "standard_errors": "Rough allowances for tied endings, a field in a slab, charge in r²SCAN's bands or a semimetal's gap on the k-mesh. They aren't statistical, and leave out the method's own error."}, "search": ["the learned potential PET-MAD, with D3's dispersion, relaxed 32 placings of 2 pairs of endings, and has a work of separation of 1.90 J/m² for this one", "TiO₂ ends, before relaxing and in one cell of its face, in O, TiO at 0.8 Å, TiO at 1.5 Å, O at 2.3 Å", "PdCoO₂ ends, before relaxing and in one cell of its face, in Pd, O at 2.0 Å, Co at 3.0 Å"], "other_endings": [], "bonding": "shortest distance across 1.96 Å (Pd–O, the film's atom first); contacts within 1.17 times their covalent radii and 0.7 Å of both atoms' shortest: Pd–O 12.0 per nm² at 1.96–2.23 Å, Pd–Ti 5.2 per nm² at 2.27–2.80 Å", "structure": {"cell_A": [[-5.678, -5.121, 0.0], [5.678, -5.121, 0.0], [0.0, 0.0, 44.8]], "symbols": "O Ti O O Ti O O Ti O O Ti O O Ti O O Ti O O Ti O O Ti O O Ti O O Ti O O Ti O O Ti O O Ti O O Ti O O Ti O O Ti O O Ti O O Ti O O Ti O O Ti O O Ti O O Ti O O Ti O O Ti O O Ti O O Ti O O Ti O O Ti O O Ti O O Ti O O Ti O O Ti O O Ti O O Ti O O Ti O O Ti O O Co O Pd O Co O Pd O Co O Pd O Co O Pd O Co O Pd O Co O Pd O Co O Pd O Co O Pd O Co O Pd O Co O Pd O Co O Pd O Co O Pd O Co O Pd O Co O Pd O Co O Pd O Co O Pd", "substrate_atoms": 108, "positions_from_the_learned_potential_A": [[-1.9, -4.17, 6.77], [-1.9, -2.56, 7.63], [-0.0, -2.06, 7.41], [3.78, -5.73, 8.18], [-0.01, -0.23, 8.2], [-1.89, -3.5, 9.14], [-0.0, -0.62, 10.23], [-1.89, -3.98, 11.03], [0.0, -3.58, 11.16], [-1.89, -2.1, 11.71], [-0.0, -1.74, 11.86], [-1.89, -5.01, 12.59], [-0.0, -2.07, 13.76], [-0.0, -0.22, 14.5], [-0.0, -4.98, 14.64], [-1.89, -3.5, 15.23], [-0.0, -3.13, 15.38], [-0.0, -1.29, 16.11], [-0.0, -3.47, 17.28], [-0.0, -1.62, 18.01], [3.79, -6.38, 18.16], [-1.89, -4.9, 18.75], [-0.0, -4.53, 18.89], [-0.0, -2.69, 19.63], [-0.0, -4.87, 20.8], [-0.0, -3.02, 21.53], [-1.89, -2.66, 21.69], [0.0, -1.18, 22.26], [3.79, -5.93, 22.35], [-0.0, -4.11, 23.14], [3.8, -6.32, 24.29], [-0.0, -4.39, 25.06], [-1.91, -4.0, 25.12], [-0.1, -2.65, 26.2], [-1.94, -2.15, 25.86], [3.7, -5.5, 26.54], [1.89, -4.17, 6.77], [1.89, -2.56, 7.63], [-1.89, -7.18, 7.41], [-3.79, -5.73, 8.18], [-1.9, -5.35, 8.2], [1.89, -3.5, 9.14], [-1.89, -5.74, 10.23], [1.9, -3.98, 11.03], [3.79, -3.58, 11.16], [1.89, -2.1, 11.71], [-1.89, -6.86, 11.86], [1.89, -5.01, 12.59], [-1.89, -7.19, 13.76], [-1.89, -5.34, 14.5], [3.79, -4.98, 14.64], [1.89, -3.5, 15.23], [-1.89, -8.26, 15.38], [-1.89, -6.41, 16.11], [3.79, -3.47, 17.28], [-1.89, -6.74, 18.01], [-3.79, -6.38, 18.16], [1.89, -4.9, 18.75], [3.79, -4.53, 18.89], [-1.89, -7.81, 19.63], [3.79, -4.87, 20.8], [-1.89, -8.14, 21.53], [1.89, -2.67, 21.7], [-1.89, -6.3, 22.26], [-3.79, -5.93, 22.4], [3.78, -4.12, 23.15], [-3.78, -6.28, 24.35], [3.79, -4.38, 25.06], [1.89, -3.89, 25.13], [-1.8, -7.77, 26.19], [1.89, -2.22, 26.16], [-3.79, -5.48, 26.68], [-0.0, -9.29, 6.77], [-0.0, -7.68, 7.63], [1.89, -7.18, 7.41], [-0.0, -5.73, 8.18], [1.88, -5.35, 8.2], [-0.0, -8.62, 9.14], [1.89, -5.74, 10.23], [0.0, -9.1, 11.03], [-3.79, -3.58, 11.16], [-0.0, -7.22, 11.71], [1.89, -6.86, 11.86], [-0.0, -10.13, 12.59], [1.89, -7.19, 13.76], [1.89, -5.34, 14.5], [-3.79, -4.98, 14.64], [-0.0, -8.62, 15.23], [1.89, -8.26, 15.38], [1.89, -6.41, 16.11], [-3.79, -3.47, 17.28], [1.89, -6.74, 18.01], [-0.0, -6.38, 18.16], [-0.0, -10.02, 18.75], [-3.79, -4.53, 18.89], [1.89, -7.81, 19.63], [-3.79, -4.87, 20.8], [1.89, -8.14, 21.53], [-0.0, -7.78, 21.69], [1.89, -6.3, 22.26], [-0.0, -5.93, 22.35], [-3.79, -4.1, 23.14], [-0.02, -6.31, 24.29], [-3.78, -4.53, 25.03], [0.02, -9.12, 25.11], [1.89, -7.76, 26.21], [0.05, -7.27, 25.87], [0.09, -5.5, 26.54], [-3.78, -6.12, 38.03], [-5.2, -5.26, 37.19], [4.73, -4.39, 36.24], [4.74, -4.41, 34.27], [4.75, -4.42, 32.27], [-3.78, -6.11, 31.35], [-5.23, -5.23, 30.42], [-5.07, -5.26, 28.43], [0.48, -8.68, 38.03], [-0.94, -7.82, 37.19], [-2.36, -6.95, 36.24], [-2.36, -6.97, 34.27], [-2.36, -6.96, 32.27], [0.47, -8.66, 31.32], [-0.95, -7.8, 30.39], [-1.11, -7.84, 28.33], [-0.94, -6.12, 38.03], [-2.36, -5.26, 37.19], [-3.78, -4.39, 36.24], [-3.78, -4.41, 34.27], [-3.78, -4.4, 32.25], [-0.94, -6.11, 31.34], [-2.33, -5.24, 30.42], [-2.47, -5.26, 28.42], [-2.36, -3.56, 38.03], [1.89, -7.82, 37.19], [0.48, -6.95, 36.24], [0.48, -6.97, 34.27], [0.48, -6.99, 32.26], [-2.36, -3.54, 31.32], [1.9, -7.79, 30.37], [1.9, -7.79, 28.36], [1.9, -6.12, 38.03], [0.47, -5.26, 37.19], [-0.94, -4.39, 36.24], [-0.94, -4.41, 34.27], [-0.95, -4.41, 32.27], [1.9, -6.11, 31.35], [0.49, -5.23, 30.45], [0.39, -5.32, 28.49], [0.48, -3.56, 38.03], [-0.94, -2.7, 37.19], [3.32, -6.95, 36.24], [3.32, -6.97, 34.27], [3.32, -6.99, 32.26], [0.48, -3.54, 31.36], [-0.93, -2.68, 30.39], [-0.76, -2.72, 28.34], [-0.94, -1.0, 38.03], [3.31, -5.26, 37.19], [1.9, -4.39, 36.24], [1.9, -4.41, 34.27], [1.9, -4.42, 32.28], [-0.95, -0.99, 31.34], [3.3, -5.23, 30.45], [3.41, -5.32, 28.49], [3.31, -3.56, 38.03], [1.89, -2.7, 37.19], [0.48, -1.83, 36.24], [0.48, -1.85, 34.27], [0.48, -1.84, 32.27], [3.32, -3.54, 31.36], [1.9, -2.68, 30.49], [1.9, -2.92, 28.37]], "relaxed_positions_A": [[-1.9, -4.17, 6.77], [-1.9, -2.56, 7.63], [-0.0, -2.06, 7.41], [3.78, -5.73, 8.18], [-0.01, -0.23, 8.2], [-1.89, -3.5, 9.14], [-0.0, -0.62, 10.23], [-1.89, -3.98, 11.03], [0.0, -3.58, 11.16], [-1.89, -2.1, 11.71], [0.0, -1.74, 11.86], [-1.89, -5.01, 12.59], [0.0, -2.07, 13.76], [0.0, -0.22, 14.5], [0.0, -4.98, 14.64], [-1.89, -3.5, 15.23], [0.0, -3.13, 15.38], [0.0, -1.29, 16.11], [0.0, -3.47, 17.28], [0.0, -1.62, 18.01], [3.79, -6.38, 18.16], [-1.89, -4.9, 18.75], [0.0, -4.53, 18.89], [0.0, -2.69, 19.63], [0.0, -4.87, 20.8], [0.0, -3.02, 21.53], [-1.89, -2.65, 21.68], [0.0, -1.18, 22.28], [3.79, -5.93, 22.36], [0.0, -4.1, 23.14], [3.8, -6.29, 24.3], [0.0, -4.37, 25.05], [-1.91, -3.99, 25.13], [-0.1, -2.64, 26.22], [-1.94, -2.13, 25.87], [3.68, -5.5, 26.55], [1.89, -4.17, 6.77], [1.89, -2.56, 7.63], [-1.89, -7.18, 7.41], [-3.79, -5.73, 8.18], [-1.9, -5.35, 8.2], [1.89, -3.5, 9.14], [-1.89, -5.74, 10.23], [1.9, -3.98, 11.03], [3.79, -3.58, 11.16], [1.89, -2.1, 11.71], [-1.89, -6.86, 11.86], [1.89, -5.01, 12.59], [-1.89, -7.19, 13.76], [-1.89, -5.34, 14.5], [3.79, -4.98, 14.64], [1.89, -3.5, 15.23], [-1.89, -8.26, 15.38], [-1.89, -6.41, 16.11], [3.79, -3.47, 17.28], [-1.89, -6.74, 18.01], [-3.79, -6.38, 18.16], [1.89, -4.9, 18.75], [3.79, -4.53, 18.89], [-1.89, -7.81, 19.63], [3.79, -4.87, 20.8], [-1.89, -8.14, 21.53], [1.89, -2.65, 21.69], [-1.89, -6.3, 22.27], [-3.79, -5.93, 22.42], [3.78, -4.1, 23.14], [-3.78, -6.26, 24.35], [3.78, -4.37, 25.05], [1.89, -3.88, 25.14], [-1.79, -7.76, 26.22], [1.89, -2.22, 26.21], [-3.79, -5.47, 26.7], [-0.0, -9.29, 6.77], [-0.0, -7.68, 7.63], [1.89, -7.18, 7.41], [-0.0, -5.73, 8.18], [1.88, -5.35, 8.2], [-0.0, -8.62, 9.14], [1.89, -5.74, 10.23], [0.0, -9.1, 11.03], [-3.79, -3.58, 11.16], [0.0, -7.22, 11.71], [1.89, -6.86, 11.86], [0.0, -10.13, 12.59], [1.89, -7.19, 13.76], [1.89, -5.34, 14.5], [-3.79, -4.98, 14.64], [0.0, -8.62, 15.23], [1.89, -8.26, 15.38], [1.89, -6.41, 16.11], [-3.79, -3.47, 17.28], [1.89, -6.74, 18.01], [0.0, -6.38, 18.16], [0.0, -10.02, 18.75], [-3.79, -4.53, 18.89], [1.89, -7.81, 19.63], [-3.79, -4.87, 20.8], [1.89, -8.14, 21.53], [-0.0, -7.77, 21.68], [1.89, -6.3, 22.27], [-0.0, -5.93, 22.36], [-3.79, -4.08, 23.14], [-0.01, -6.29, 24.3], [-3.78, -4.51, 25.02], [0.02, -9.11, 25.13], [1.89, -7.76, 26.22], [0.05, -7.25, 25.87], [0.1, -5.5, 26.55], [-3.78, -6.14, 38.04], [-5.2, -5.28, 37.2], [4.74, -4.41, 36.25], [4.74, -4.42, 34.28], [4.75, -4.43, 32.29], [-3.78, -6.13, 31.38], [-5.22, -5.26, 30.44], [-5.06, -5.31, 28.45], [0.48, -8.7, 38.04], [-0.94, -7.84, 37.2], [-2.36, -6.97, 36.25], [-2.36, -6.98, 34.28], [-2.35, -6.99, 32.3], [0.48, -8.69, 31.34], [-0.94, -7.82, 30.4], [-1.11, -7.85, 28.34], [-0.94, -6.14, 38.04], [-2.36, -5.28, 37.2], [-3.78, -4.41, 36.25], [-3.78, -4.42, 34.28], [-3.78, -4.42, 32.28], [-0.94, -6.13, 31.36], [-2.34, -5.26, 30.44], [-2.5, -5.31, 28.45], [-2.36, -3.58, 38.04], [1.89, -7.84, 37.2], [0.48, -6.97, 36.25], [0.48, -6.98, 34.28], [0.48, -7.0, 32.28], [-2.36, -3.57, 31.34], [1.9, -7.81, 30.38], [1.9, -7.78, 28.36], [1.9, -6.14, 38.04], [0.47, -5.28, 37.2], [-0.94, -4.41, 36.25], [-0.94, -4.42, 34.28], [-0.95, -4.43, 32.29], [1.9, -6.13, 31.36], [0.48, -5.25, 30.46], [0.37, -5.33, 28.49], [0.48, -3.58, 38.04], [-0.94, -2.72, 37.2], [3.32, -6.97, 36.25], [3.32, -6.98, 34.28], [3.32, -7.0, 32.28], [0.48, -3.56, 31.38], [-0.94, -2.7, 30.4], [-0.77, -2.73, 28.35], [-0.94, -1.02, 38.04], [3.31, -5.28, 37.2], [1.9, -4.41, 36.25], [1.9, -4.42, 34.28], [1.9, -4.44, 32.31], [-0.95, -1.01, 31.36], [3.31, -5.25, 30.46], [3.42, -5.33, 28.49], [3.31, -3.58, 38.04], [1.89, -2.72, 37.2], [0.48, -1.85, 36.25], [0.48, -1.86, 34.28], [0.47, -1.87, 32.3], [3.32, -3.56, 31.38], [1.9, -2.7, 30.5], [1.9, -2.91, 28.37]], "largest_force_eV_per_A": 0.018}, "notes_on_the_results": {"warnings": ["The Fermi level has reached r²SCAN's own conduction band, whose carriers hold it back, so the barriers are less sure. The edges are read just behind the relaxed atoms."]}, "run_times": ["structure search with the learned potential PET-MAD and D3 (172 atoms): 252 s on 16 vCPUs (Intel Xeon).", "r²SCAN+rVV10 potentials and edges of a bulk crystal in our DFT code (6 atoms): 7 s on 16 vCPUs (Intel Xeon).", "HSE06 band edges of a bulk crystal in our DFT code (6 atoms): 8 s on 16 vCPUs (AMD EPYC).", "r²SCAN+rVV10 relaxation of a slab in our DFT code, 3 runs (64 to 172 atoms): 55 to 286 s each on 16 vCPUs (AMD EPYC).", "r²SCAN+rVV10 single point of a slab in our DFT code, 3 runs (64 to 172 atoms): 54 to 238 s each on 16 vCPUs (AMD EPYC, Intel Xeon)."]}